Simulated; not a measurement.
{"formula": "LaCuSeS", "space_group": "P2_1/c", "property": "infrared spectrum", "method": {"name": "r²SCAN, from the harmonic vibrations at Γ and the Born charges", "program": "dft", "known_error": "In our tests of r²SCAN on 200 measured infrared and Raman lines of 41 crystals, half of the frequencies were within 1.6% and nine in ten within 7%, soft ones worst, but no intensity was compared with a measurement."}, "notes": ["By symmetry, the optical modes are 12Ag + 12Bg, seen in Raman spectra alone; and 11Au + 10Bu, seen in infrared spectra alone.", "Only a few kinds of bond are examined in naming a mode's motion, so it may also stretch others.", "The lines are at their harmonic, transverse frequencies. Stability away from Γ wasn't calculated. Intensities are areas, averaged over directions and for a mole of the formula as it's written. A relative one has the largest as 100, and is null where symmetry forbids the line. Brackets give the direction of the field that is absorbed. Only the main shares of the kinetic energy are given.", "The remaining notes are on the crystal's structure and ground state.", "r²SCAN puts Cu's and Ag's filled d levels too high, so such a compound's gap is typically 0.6 to 1.1 eV too narrow, and can close."], "values": {"infrared_active_lines": 21, "strongest_line_cm-1": 220, "its_intensity_km_per_mol": 309, "total_intensity_km_per_mol": 1381, "highest_polar_longitudinal_frequency_cm-1": 302, "lines": [{"frequency_cm-1": 61, "symmetry": "Ag", "relative_intensity": null, "raman_active": true, "kinetic_energy": "Cu 83%"}, {"frequency_cm-1": 65, "symmetry": "Au (∥ b)", "relative_intensity": 0, "raman_active": false, "kinetic_energy": "Cu 69%, La 17%"}, {"frequency_cm-1": 74, "symmetry": "Bg", "relative_intensity": null, "raman_active": true, "kinetic_energy": "La 76%"}, {"frequency_cm-1": 75, "symmetry": "Bu (⊥ b)", "relative_intensity": 13, "raman_active": false, "kinetic_energy": "La 40%, Cu 32%, Se 23%"}, {"frequency_cm-1": 76, "symmetry": "Bu (⊥ b)", "relative_intensity": 4, "raman_active": false, "kinetic_energy": "Cu 86%"}, {"frequency_cm-1": 80, "symmetry": "Bg", "relative_intensity": null, "raman_active": true, "kinetic_energy": "Cu 92%"}, {"frequency_cm-1": 84, "symmetry": "Ag", "relative_intensity": null, "raman_active": true, "kinetic_energy": "Cu 47%, Se 41%"}, {"frequency_cm-1": 85, "symmetry": "Au (∥ b)", "relative_intensity": 0, "raman_active": false, "kinetic_energy": "La 83%"}, {"frequency_cm-1": 90, "symmetry": "Ag", "relative_intensity": null, "raman_active": true, "kinetic_energy": "La 76%, Se 15%"}, {"frequency_cm-1": 92, "symmetry": "Au (∥ b)", "relative_intensity": 3, "raman_active": false, "kinetic_energy": "La 55%, Cu 30%"}, {"frequency_cm-1": 94, "symmetry": "Ag", "relative_intensity": null, "raman_active": true, "kinetic_energy": "La 67%"}, {"frequency_cm-1": 96, "symmetry": "Ag", "relative_intensity": null, "raman_active": true, "kinetic_energy": "Cu 45%, La 37%"}, {"frequency_cm-1": 98, "symmetry": "Bg", "relative_intensity": null, "raman_active": true, "kinetic_energy": "Cu 46%, La 26%, Se 25%"}, {"frequency_cm-1": 100, "symmetry": "Au (∥ b)", "relative_intensity": 7, "raman_active": false, "kinetic_energy": "La 36%, Cu 34%, Se 26%"}, {"frequency_cm-1": 104, "symmetry": "Bu (⊥ b)", "relative_intensity": 27, "raman_active": false, "kinetic_energy": "La 42%, Cu 31%, Se 24%"}, {"frequency_cm-1": 106, "symmetry": "Bg", "relative_intensity": null, "raman_active": true, "kinetic_energy": "La 53%, Cu 32%"}, {"frequency_cm-1": 108, "symmetry": "Au (∥ b)", "relative_intensity": 4, "raman_active": false, "kinetic_energy": "Cu 58%, La 29%"}, {"frequency_cm-1": 110, "symmetry": "Bg", "relative_intensity": null, "raman_active": true, "kinetic_energy": "Cu 45%, La 29%, Se 21%"}, {"frequency_cm-1": 124, "symmetry": "Ag", "relative_intensity": null, "raman_active": true, "kinetic_energy": "La 57%, Se 35%"}, {"frequency_cm-1": 135, "symmetry": "Bg", "relative_intensity": null, "raman_active": true, "kinetic_energy": "La 68%, Se 27%"}, {"frequency_cm-1": 139, "symmetry": "Bu (⊥ b)", "relative_intensity": 34, "raman_active": false, "kinetic_energy": "Se 46%, Cu 46%"}, {"frequency_cm-1": 140, "symmetry": "Au (∥ b)", "relative_intensity": 35, "raman_active": false, "kinetic_energy": "Se 70%, La 17%"}, {"frequency_cm-1": 144, "symmetry": "Au (∥ b)", "relative_intensity": 10, "raman_active": false, "kinetic_energy": "Se 65%, Cu 29%"}, {"frequency_cm-1": 144, "symmetry": "Ag", "relative_intensity": null, "raman_active": true, "kinetic_energy": "Se 59%, La 31%"}, {"frequency_cm-1": 151, "symmetry": "Ag", "relative_intensity": null, "raman_active": true, "kinetic_energy": "Se 55%, Cu 34%"}, {"frequency_cm-1": 154, "symmetry": "Bu (⊥ b)", "relative_intensity": 31, "raman_active": false, "kinetic_energy": "Se 59%, Cu 35%"}, {"frequency_cm-1": 164, "symmetry": "Bg", "relative_intensity": null, "raman_active": true, "kinetic_energy": "Se 54%, La 25%, Cu 21%"}, {"frequency_cm-1": 165, "symmetry": "Bu (⊥ b)", "relative_intensity": 0, "raman_active": false, "kinetic_energy": "La 87%"}, {"frequency_cm-1": 166, "symmetry": "Au (∥ b)", "relative_intensity": 0, "raman_active": false, "kinetic_energy": "Se 70%, Cu 27%"}, {"frequency_cm-1": 166, "symmetry": "Ag", "relative_intensity": null, "raman_active": true, "kinetic_energy": "Se 56%, Cu 42%"}, {"frequency_cm-1": 168, "symmetry": "Bg", "relative_intensity": null, "raman_active": true, "kinetic_energy": "Se 54%, Cu 31%"}, {"frequency_cm-1": 173, "symmetry": "Bu (⊥ b)", "relative_intensity": 20, "raman_active": false, "kinetic_energy": "Se 76%"}, {"frequency_cm-1": 176, "symmetry": "Bg", "relative_intensity": null, "raman_active": true, "kinetic_energy": "Se 87%"}, {"frequency_cm-1": 207, "symmetry": "Bu (⊥ b)", "relative_intensity": 19, "raman_active": false, "kinetic_energy": "S 92%"}, {"frequency_cm-1": 208, "symmetry": "Ag", "relative_intensity": null, "raman_active": true, "kinetic_energy": "S 93%"}, {"frequency_cm-1": 220, "symmetry": "Au (∥ b)", "relative_intensity": 100, "raman_active": false, "kinetic_energy": "S 85%"}, {"frequency_cm-1": 226, "symmetry": "Bu (⊥ b)", "relative_intensity": 75, "raman_active": false, "kinetic_energy": "S 89%"}, {"frequency_cm-1": 249, "symmetry": "Ag", "relative_intensity": null, "raman_active": true, "kinetic_energy": "S 93%"}, {"frequency_cm-1": 253, "symmetry": "Bg", "relative_intensity": null, "raman_active": true, "kinetic_energy": "S 92%"}, {"frequency_cm-1": 268, "symmetry": "Bg", "relative_intensity": null, "raman_active": true, "kinetic_energy": "S 90%", "motion": "stretches Cu–S"}, {"frequency_cm-1": 269, "symmetry": "Au (∥ b)", "relative_intensity": 9, "raman_active": false, "kinetic_energy": "S 88%", "motion": "stretches Cu–S"}, {"frequency_cm-1": 271, "symmetry": "Ag", "relative_intensity": null, "raman_active": true, "kinetic_energy": "S 86%", "motion": "stretches Cu–S"}, {"frequency_cm-1": 280, "symmetry": "Bg", "relative_intensity": null, "raman_active": true, "kinetic_energy": "S 97%"}, {"frequency_cm-1": 281, "symmetry": "Bu (⊥ b)", "relative_intensity": 45, "raman_active": false, "kinetic_energy": "S 86%", "motion": "stretches Cu–S"}, {"frequency_cm-1": 287, "symmetry": "Au (∥ b)", "relative_intensity": 10, "raman_active": false, "kinetic_energy": "S 97%"}]}, "structure": {"cell": {"a": 6.519, "b": 7.499, "c": 7.166, "beta": 96.47}, "sites": [["La", "4e", 0.1724, 0.0437, 0.2898], ["Cu", "4e", 0.4302, 0.6626, 0.4551], ["Se", "4e", 0.396, 0.1101, 0.7237], ["S", "4e", 0.0935, 0.7267, 0.4999]], "relaxed_in": "r²SCAN", "starting_structure": "a guess, made by putting other elements into another crystal's structure, and relaxing or resizing it with learned potentials"}, "ground_state": {"method": "r²SCAN", "program": "dft", "energy_above_hull_meV_per_atom": 0, "magnetic_order": "none"}, "notes_on_the_results": {"notes": ["The Born charges, as means over directions and each element's atoms, are 4.45 for La, 0.76 for Cu, −2.49 for Se and −2.73 for S. A line's dipole needn't follow from the mean Born charges, since their principal values run from 0.37 to 1.18 for Cu and from −2.98 to −1.90 for Se."]}, "run_times": {"this_property": ["r²SCAN DFPT Γ-point phonons, permittivity and Born charges with their ground state (16 atoms, 72 k-points, 252-point k-mesh for the density and further k-points of its own for the field's response): 4.8 min on 16 vCPUs (Intel Xeon)."]}}